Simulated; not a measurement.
{"series": "Wet etching of Si(SiH₃)(OH)₂–SiH₃ by HF₂⁻", "what_changes": "the number of explicit waters", "about": "These values are gathered from the members' own records, and the series may have further members that aren't given here. A pair of members is compared in the methods that have both. The methods disagree on it if two put it in opposite orders, each by more than any stated margin, and it's otherwise too close to tell if one is within that margin. Signs are counted likewise. A percentage is null where the mean size is within the margin. Agreement between methods doesn't show that they're right.", "quantities": [{"quantity": "the free-energy barrier at 25 °C, in kJ/mol, as the largest rise from the separate reactants, their complex or an intermediate", "methods_and_checks": ["Each cluster is a free molecule, whose name gives the bond that breaks after a dash, or as atoms 1 and 2 of its SMILES, and one step's rate isn't a film's etch rate. The functionals' values are def2-TZVPD single points by PySCF 2.15.1, in SMD water unless another continuum is named, on B3LYP-D4's structures, which a learned potential proposed, and with B3LYP-D4's vibrations. Any CCSD(T) is Psi4 1.11's DLPNO, with MP2's correction to the basis limit and ωB97M-V's solvation. The separate reactants are the cluster alone, and the etchant with its waters, each at 1 mol/L but for water, which is pure. Every method's barrier is along the path whose top is the lowest found by ωB97M-V, though it may start from a minimum beside that path, and every method's highest free energy is on that same path, which needn't be the lowest by the other methods. These calculations missed their check against measurements. ωB97M-V's barriers are 13 kJ/mol (17%) off on average for molecules in water, and order 49 of 53 clearly different pairs rightly, but its differences are about as far off as the measured ones are large. Against films' etch rates it's 27 kJ/mol (30%) off for Si, Ge and their compounds, and 44 (54%) too low for metals' oxides. It orders only 24 of 35 clear pairs of films rightly, and wrongly makes nitride faster than silica in dilute HF, and Ge slower than Si in H₂O₂.", {"for": ["no further water molecules", "1 further water molecule"], "about": "The continuum alone hydrates a small ion too weakly, so with few waters the separate reactants lie too high, by tens of kJ/mol where there are none, and the levels above them are too low. The barrier can still be much higher, with so little water to carry a proton or hydrate the group that leaves."}], "members": [{"member": "no further water molecules", "note": "Associative.", "ωB97M-V": 33.4, "PBE0-D3(BJ)": 44.1, "r²SCAN-D4": 45.0, "LC-ωPBE-D3(BJ)": 56.5, "CCSD(T)": 34.7, "ωB97M-V in C-PCM": 30.5}, {"member": "1 further water molecule", "note": "Associative. Its record lists a doubt.", "ωB97M-V": 51.7, "PBE0-D3(BJ)": 58.5, "r²SCAN-D4": 54.8, "LC-ωPBE-D3(BJ)": 77.1, "CCSD(T)": 57.2, "ωB97M-V in C-PCM": 47.8}, {"member": "2 further water molecules", "note": "Associative.", "ωB97M-V": 61.1, "PBE0-D3(BJ)": 66.2, "r²SCAN-D4": 58.6, "LC-ωPBE-D3(BJ)": 84.9, "CCSD(T)": 70.7, "ωB97M-V in C-PCM": 56.9}, {"member": "3 further water molecules", "note": "Associative.", "ωB97M-V": 56.5, "PBE0-D3(BJ)": 58.7, "r²SCAN-D4": 50.3, "LC-ωPBE-D3(BJ)": 80.8, "CCSD(T)": 69.4, "ωB97M-V in C-PCM": 48.9}, {"member": "4 further water molecules", "note": "Associative.", "ωB97M-V": 56.1, "PBE0-D3(BJ)": 54.6, "r²SCAN-D4": 49.3, "LC-ωPBE-D3(BJ)": 76.6, "ωB97M-V in C-PCM": 46.3}, {"member": "6 further water molecules", "note": "Associative.", "ωB97M-V": 57.1, "PBE0-D3(BJ)": 56.5, "r²SCAN-D4": 53.3, "LC-ωPBE-D3(BJ)": 73.2, "ωB97M-V in C-PCM": 55.4}], "agreement": {"margin": 4.0, "all methods": {"on_each_member's_sign": {"agree": 6, "disagree": 0}, "on_each_pair's_order": {"agree": 6, "disagree": 3, "too_close_to_tell": 6}}, "PBE0-D3(BJ) against ωB97M-V": {"on_each_member's_sign": {"agree": 6, "disagree": 0}, "on_each_pair's_order": {"agree": 8, "disagree": 0, "too_close_to_tell": 7}, "mean_difference": 3.78, "mean_absolute_difference_as_percent_of_the_mean_size": 8.5, "mean_absolute_difference_in_changes_between_members_as_percent_of_their_mean_size": 55.5}, "r²SCAN-D4 against ωB97M-V": {"on_each_member's_sign": {"agree": 6, "disagree": 0}, "on_each_pair's_order": {"agree": 7, "disagree": 2, "too_close_to_tell": 6}, "mean_difference": -0.767, "mean_absolute_difference_as_percent_of_the_mean_size": 10.8, "mean_absolute_difference_in_changes_between_members_as_percent_of_their_mean_size": 78.1}, "LC-ωPBE-D3(BJ) against ωB97M-V": {"on_each_member's_sign": {"agree": 6, "disagree": 0}, "on_each_pair's_order": {"agree": 8, "disagree": 0, "too_close_to_tell": 7}, "mean_difference": 22.2, "mean_absolute_difference_as_percent_of_the_mean_size": 42.2, "mean_absolute_difference_in_changes_between_members_as_percent_of_their_mean_size": 37.8}, "ωB97M-V in C-PCM against ωB97M-V": {"on_each_member's_sign": {"agree": 6, "disagree": 0}, "on_each_pair's_order": {"agree": 9, "disagree": 0, "too_close_to_tell": 6}, "mean_difference": -5.02, "mean_absolute_difference_as_percent_of_the_mean_size": 9.5, "mean_absolute_difference_in_changes_between_members_as_percent_of_their_mean_size": 35.4}, "CCSD(T) against ωB97M-V": {"on_each_member's_sign": {"agree": 4, "disagree": 0}, "on_each_pair's_order": {"agree": 5, "disagree": 0, "too_close_to_tell": 1}, "mean_difference": 7.33, "mean_absolute_difference_as_percent_of_the_mean_size": 14.5, "mean_absolute_difference_in_changes_between_members_as_percent_of_their_mean_size": 44.3}}}, {"quantity": "the path's highest free energy above the separate reactants at 25 °C, in kJ/mol", "methods_and_checks": ["Each cluster is a free molecule, whose name gives the bond that breaks after a dash, or as atoms 1 and 2 of its SMILES, and one step's rate isn't a film's etch rate. The functionals' values are def2-TZVPD single points by PySCF 2.15.1, in SMD water unless another continuum is named, on B3LYP-D4's structures, which a learned potential proposed, and with B3LYP-D4's vibrations. Any CCSD(T) is Psi4 1.11's DLPNO, with MP2's correction to the basis limit and ωB97M-V's solvation. The separate reactants are the cluster alone, and the etchant with its waters, each at 1 mol/L but for water, which is pure. Every method's barrier is along the path whose top is the lowest found by ωB97M-V, though it may start from a minimum beside that path, and every method's highest free energy is on that same path, which needn't be the lowest by the other methods. These calculations missed their check against measurements. ωB97M-V's barriers are 13 kJ/mol (17%) off on average for molecules in water, and order 49 of 53 clearly different pairs rightly, but its differences are about as far off as the measured ones are large. Against films' etch rates it's 27 kJ/mol (30%) off for Si, Ge and their compounds, and 44 (54%) too low for metals' oxides. It orders only 24 of 35 clear pairs of films rightly, and wrongly makes nitride faster than silica in dilute HF, and Ge slower than Si in H₂O₂.", {"for": ["no further water molecules", "1 further water molecule"], "about": "The continuum alone hydrates a small ion too weakly, so with few waters the separate reactants lie too high, by tens of kJ/mol where there are none, and the levels above them are too low. The barrier can still be much higher, with so little water to carry a proton or hydrate the group that leaves."}], "members": [{"member": "no further water molecules", "ωB97M-V": 29.3, "PBE0-D3(BJ)": 39.3, "r²SCAN-D4": 32.8, "LC-ωPBE-D3(BJ)": 56.5, "CCSD(T)": 31.4, "ωB97M-V in C-PCM": 26.9}, {"member": "1 further water molecule", "ωB97M-V": 51.7, "PBE0-D3(BJ)": 58.5, "r²SCAN-D4": 53.1, "LC-ωPBE-D3(BJ)": 77.1, "CCSD(T)": 57.2, "ωB97M-V in C-PCM": 47.8}, {"member": "2 further water molecules", "ωB97M-V": 61.1, "PBE0-D3(BJ)": 66.2, "r²SCAN-D4": 58.6, "LC-ωPBE-D3(BJ)": 84.9, "CCSD(T)": 70.7, "ωB97M-V in C-PCM": 56.9}, {"member": "3 further water molecules", "ωB97M-V": 56.5, "PBE0-D3(BJ)": 58.7, "r²SCAN-D4": 50.3, "LC-ωPBE-D3(BJ)": 80.8, "CCSD(T)": 69.4, "ωB97M-V in C-PCM": 48.9}, {"member": "4 further water molecules", "ωB97M-V": 56.1, "PBE0-D3(BJ)": 54.6, "r²SCAN-D4": 49.3, "LC-ωPBE-D3(BJ)": 76.6, "ωB97M-V in C-PCM": 46.3}, {"member": "6 further water molecules", "ωB97M-V": 57.1, "PBE0-D3(BJ)": 56.5, "r²SCAN-D4": 53.3, "LC-ωPBE-D3(BJ)": 73.2, "ωB97M-V in C-PCM": 55.4}], "agreement": {"margin": 4.0, "all methods": {"on_each_member's_sign": {"agree": 6, "disagree": 0}, "on_each_pair's_order": {"agree": 7, "disagree": 1, "too_close_to_tell": 7}}, "PBE0-D3(BJ) against ωB97M-V": {"on_each_member's_sign": {"agree": 6, "disagree": 0}, "on_each_pair's_order": {"agree": 8, "disagree": 0, "too_close_to_tell": 7}, "mean_difference": 3.67, "mean_absolute_difference_as_percent_of_the_mean_size": 8.4, "mean_absolute_difference_in_changes_between_members_as_percent_of_their_mean_size": 47.0}, "r²SCAN-D4 against ωB97M-V": {"on_each_member's_sign": {"agree": 6, "disagree": 0}, "on_each_pair's_order": {"agree": 8, "disagree": 0, "too_close_to_tell": 7}, "mean_difference": -2.4, "mean_absolute_difference_as_percent_of_the_mean_size": 7.8, "mean_absolute_difference_in_changes_between_members_as_percent_of_their_mean_size": 43.1}, "LC-ωPBE-D3(BJ) against ωB97M-V": {"on_each_member's_sign": {"agree": 6, "disagree": 0}, "on_each_pair's_order": {"agree": 8, "disagree": 0, "too_close_to_tell": 7}, "mean_difference": 22.9, "mean_absolute_difference_as_percent_of_the_mean_size": 44.0, "mean_absolute_difference_in_changes_between_members_as_percent_of_their_mean_size": 40.3}, "ωB97M-V in C-PCM against ωB97M-V": {"on_each_member's_sign": {"agree": 6, "disagree": 0}, "on_each_pair's_order": {"agree": 9, "disagree": 0, "too_close_to_tell": 6}, "mean_difference": -4.93, "mean_absolute_difference_as_percent_of_the_mean_size": 9.5, "mean_absolute_difference_in_changes_between_members_as_percent_of_their_mean_size": 32.1}, "CCSD(T) against ωB97M-V": {"on_each_member's_sign": {"agree": 4, "disagree": 0}, "on_each_pair's_order": {"agree": 5, "disagree": 0, "too_close_to_tell": 1}, "mean_difference": 7.53, "mean_absolute_difference_as_percent_of_the_mean_size": 15.2, "mean_absolute_difference_in_changes_between_members_as_percent_of_their_mean_size": 36.4}}}]}